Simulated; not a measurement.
{"formula": "TaIr3In2", "space_group": "P4/mmm", "property": "orbital make-up of the electronic states", "method": {"name": "r²SCAN, with Löwdin's projections of the states", "program": "our DFT code", "known_error": "In our tests on 61 crystals, our DFT code and VASP agreed within 0.05 eV on a centre and 1 point on a share nine times in ten, but another choice of orbitals often changes a share by 10 to 60% of itself, and typically moves a centre by 0.1 eV, or by 0.3 for an early metal's d and 0.7 for a metal's p."}, "notes": ["Our DFT code projects the states on free atoms' orbitals, made orthogonal by Löwdin's method, and our own script averages over energy, so counts and shares are approximate.", "A shell's centre is the mean energy of the middle 80% of its filled states, over all its element's atoms, and its marks are the means around their 10% and 90% points. Its count includes its share of the bonds, so a formally empty shell has one too.", "Energies are from the Fermi level, and states are counted down to −12 eV, or −17 for Ta 5d, In 5s and In 5p. A shell may have gaps between its marks, so its centre is a mean and needn't be a level. Weight in a distant band can pull a mark far out, and the centre too.", "Densities of states are of both spins, and are converged to about 5%, except beside narrow peaks and in dips. Those at the Fermi level are averaged over about 0.1 eV, so beside a steep edge they take in its tail.", "The rest of the states lies in shells that aren't named, such as most elements' outer s, or in no orbital, as between the atoms. Most metals' empty p shells aren't projected on, so their neighbours' counts and shares take in part of that weight.", "These states are calculated without spin–orbit coupling, which would split In 5p, Ir 5d and Ta 5d."], "structure": {"cell": {"a": 2.986, "c": 11.119}, "sites": [["Ta", "1a", 0, 0, 0], ["Ir", "1d", 0.5, 0.5, 0.5], ["Ir", "2h", 0.5, 0.5, 0.1581], ["In", "2g", 0, 0, 0.3351]], "relaxed_in": "r²SCAN", "starting_structure": "a guess, made by putting other elements into a known structure and scaling its cell"}, "values": {"filled_shells": {"Ta 5d": {"electrons_per_atom": 3.8, "centre_eV": -3.48, "lower_mark_eV": -5.8, "upper_mark_eV": -0.4}, "Ir 5d": {"electrons_per_atom": 8.1, "centre_eV": -3.0, "lower_mark_eV": -5.3, "upper_mark_eV": -1.1}, "In 5s": {"electrons_per_atom": 1.0, "centre_eV": -7.2, "lower_mark_eV": -10.1, "upper_mark_eV": -3.3}, "In 5p": {"electrons_per_atom": 2.2, "centre_eV": -4.66, "lower_mark_eV": -8.7, "upper_mark_eV": -1.4}}, "states_at_the_fermi_level_per_eV_per_atom": 0.54, "mean_states_per_eV_per_atom_in_ranges_from_the_fermi_level": {"−1.5 to 0 eV": 0.66, "−0.3 to 0 eV": 0.49, "0 to 0.3 eV": 0.51, "0 to 1.5 eV": 0.47}, "shares_at_the_fermi_level_percent": {"Ta 5d": 41, "Ir 5d": 40, "In 5p": 9, "In 5s": 2, "the rest": 8}, "states_at_the_fermi_level_per_eV_per_atom_of_its_element": {"Ta 5d": 1.32, "Ir 5d": 0.44, "In 5s": 0.037, "In 5p": 0.14}}, "ground_state": {"method": "r²SCAN", "program": "our DFT code", "energy_above_hull_meV_per_atom": 173, "magnetic_order": "none"}, "notes_on_the_results": {"notes": ["Within 1.5 eV of the Fermi level the density of states, per eV and atom and averaged over about 0.1 eV, is highest (1.31) at the lower end of that range. Within 1.5 eV of the Fermi level it is lowest (0.36) at +0.65 eV."]}, "run_times": {"this_property": ["Our DFT code, r²SCAN single point with density of states (6 atoms, 576 k-points, 2,904-point k-mesh for the density of states): 34 s on 4 vCPUs (AMD EPYC)."]}}